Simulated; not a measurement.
{"subject": "Diffusion of C as an interstitial along the Σ5 (210)[001] symmetric tilt boundary of NiAl (CsCl type)", "series": ["Interstitials diffusing along the Σ5 (210)[001] symmetric tilt boundary of NiAl (CsCl type), in which the moving element changes", "Diffusion of C as an interstitial along grain boundaries of NiAl (CsCl type), in which the boundary changes"], "method": "Plane-wave PAW r²SCAN, at a cutoff of 480 eV, with no spin–orbit coupling, zero-point energy, tunnelling or entropy. The periodic cell has 176 sites and one defect, 8.6 Å from its images. Its size is fixed, as are the atoms at its second boundary, 14.4 Å away. The perfect crystal's cell has 128 sites, and meshes that are about as dense. A learned potential proposed the defect's forms and the hops between them, some of several atoms at once, within about 4.5 Å of the boundary. An optimiser of ours then relaxed on r²SCAN's forces the forms that might be lowest, and the forms and saddles of the lowest routes, aiming at 0.03 eV/Å, on 5 k-points and with a Gaussian smearing of 0.25 eV. Those runs had no spin. Hops in which atoms pass from site to site in a ring round the cell, or that take an antisite about half its width from the rest of the defect, were left out. Each relaxed hop was traced from end to end, in steps that move no atom by more than about 1 Å, so a short one may have no points but its ends and its top. No frequencies were calculated. Each energy is a single point on 27 k-points, with a search for lower electronic states, extrapolated from a smearing of 0.15 eV. There the program solves a few k-points and interpolates to the rest, and the search's trials take a coarser mesh. The other methods are such single points on r²SCAN's deciding structures, on 27 k-points, scaled to their own volume of NiAl: PBEsol (390 eV, lengths × 0.9993) and RPBE (390 eV, lengths × 1.0186). Lengths, charges and moments are r²SCAN's. A route is a chain of hops that carries C on without end, at least partly along the named direction, and its migration barrier is its highest point over that defect's lowest form. Each migration barrier counts from the lowest state in its own cell, so where the boundary binds the mover it can have a higher one than the crystal and still carry more.", "known_errors": "In random cases without a gap, a second search, twice as hard and on another potential, changed the easiest direction's value by 0.03 eV on average (2% of the mean value), and by over 0.1 eV in 4 of 32, and the other direction's by 0.02 eV on average (1% of the mean value), and by over 0.1 eV in 3 of 32. In tests, mostly of metals' grain boundaries, a new search in a cell of about twice the area changed the easiest direction's value by 0.15 eV on average (8% of the mean value), and by over 0.1 eV in 7 of 12, and the other direction's by 0.13 eV on average (6% of the mean value), and by over 0.1 eV in 3 of 11. One ordered boundary or interface at 0 K isn't a real one, which is more disordered and has many routes.", "lab_check": "Too few measurements could be compared to pass or fail our migration barriers in conducting compounds. The mean error of r²SCAN was 1.56 eV for 3 loosely measured activation energies of guests in films of TiN (205% of their size, with all of ours too high). Such measurements disagree widely, and a film may have open gaps between its grains.", "clean_boundary": {"method": "r²SCAN", "crystal": "CsCl type", "sigma": 5, "disorientation_deg": 36.87, "energy_J_m2": 1.189, "excess_volume_A": 0.34, "work_of_separation_J_m2": 3.28, "roomiest_hole_radius_A": 1.98, "roomiest_hole_radius_in_the_bulk_A": 1.6, "repeat_in_coincidence_cells": 1, "found_by": "A search of 932 trials on interatomic potentials, ranked by the learned PET-MAD, varied the grains' slide, the boundary's number of atoms and its repeat, at the crystal's composition. r²SCAN relaxed the lowest candidates, and this is the lowest of those that ended soundly, or the simplest that ties with it."}, "in_the_perfect_crystal": [{"defect": "C as an interstitial", "searched": {"PET-MAD": {"starts": 23, "forms": 2, "paths": 14}, "r²SCAN": {"forms": 2, "paths": 1}}, "forms": [{"form": "A", "C": {"neighbours_A": {"Al": [1.86, 1.86], "Ni": [1.95, 1.95, 1.95, 1.95]}, "next_atom_beyond_those_A": 3.22, "Voronoi_volume_A3": 7.1}, "over_the_lowest_form_eV": {"r²SCAN": 0.0}}, {"form": "B", "C": {"neighbours_A": {"Ni": [1.8, 1.8], "Al": [2.04, 2.04, 2.04, 2.04]}, "next_atom_beyond_those_A": 3.25, "Voronoi_volume_A3": 7.5, "Bader_charge_e": -2.45}, "over_the_lowest_form_eV": {"r²SCAN": 0.06}}], "main_hops": [{"hop": 1, "between_forms": ["B", "A"], "atoms_that_move_A": [["C", 1.43]], "C_at_the_top": {"neighbours_A": {"Ni": [1.85, 1.85], "Al": [1.92, 1.92]}, "next_atom_beyond_those_A": 2.41, "Voronoi_volume_A3": 7.9, "Bader_charge_e": -2.1}, "top_over_its_two_ends_eV": {"r²SCAN": [0.37, 0.43]}, "top_over_the_lowest_form_eV": {"r²SCAN": 0.43}}], "lowest_route_in_any_direction": {"hops_in_a_repeat": 2, "repeat_A": 2.86, "highest_hop": 1, "migration_barrier_eV": {"r²SCAN": 0.43, "PBEsol": 0.42, "RPBE": 0.41}}}], "at_the_boundary": [{"defect": "C as an interstitial", "searched": {"PET-MAD": {"starts": 140, "forms": 33, "paths": 71}, "r²SCAN": {"forms": 4, "paths": 4, "further_tops_looked_at": 7}}, "forms": [{"form": "A", "C": {"height_A": 0.35, "neighbours_A": {"Ni": [2.03, 2.03, 2.07, 2.07, 2.07], "Al": [2.12, 2.15, 2.15]}, "next_atom_beyond_those_A": 3.11, "Voronoi_volume_A3": 7.7, "Bader_charge_e": -1.83}, "over_the_lowest_form_eV": {"r²SCAN": 0.0}}, {"form": "B", "C": {"height_A": 0.61, "neighbours_A": {"Ni": [1.85, 1.92, 1.92], "Al": [1.96, 2.06, 2.06]}, "next_atom_beyond_those_A": 3.19, "Voronoi_volume_A3": 8.1, "Bader_charge_e": -2.11}, "over_the_lowest_form_eV": {"r²SCAN": 0.35}}, {"form": "C", "C": {"height_A": 1.07, "neighbours_A": {"Ni": [1.91], "Al": [2.0, 2.05, 2.05, 2.07, 2.07]}, "next_atom_beyond_those_A": 3.27, "Voronoi_volume_A3": 8.5, "Bader_charge_e": -2.89}, "over_the_lowest_form_eV": {"r²SCAN": 0.59}}, {"form": "D", "C": {"height_A": 0.57, "neighbours_A": {"Ni": [1.78, 1.99, 1.99], "Al": [1.91, 2.12, 2.12]}, "next_atom_beyond_those_A": 3.2, "Voronoi_volume_A3": 8.3, "Bader_charge_e": -2.05}, "over_the_lowest_form_eV": {"r²SCAN": 1.08}}], "main_hops": [{"hop": 1, "between_forms": ["B", "A"], "atoms_that_move_A": [["C", 2.51]], "C_at_the_top": {"height_A": 0.14, "neighbours_A": {"Ni": [1.76, 1.76, 1.82], "Al": [2.09, 2.19]}, "next_atom_beyond_those_A": 2.78, "Voronoi_volume_A3": 8.5, "Bader_charge_e": -1.49}, "top_over_its_two_ends_eV": {"r²SCAN": [0.6, 0.95]}, "top_over_the_lowest_form_eV": {"r²SCAN": 0.95}}, {"hop": 2, "between_forms": ["B", "D"], "atoms_that_move_A": [["C", 1.43]], "C_at_the_top": {"height_A": 0.58, "neighbours_A": {"Ni": [1.79, 1.9], "Al": [1.92, 2.02]}, "next_atom_beyond_those_A": 2.31, "Voronoi_volume_A3": 8.7, "Bader_charge_e": -1.94}, "top_over_its_two_ends_eV": {"r²SCAN": [0.85, 0.12]}, "top_over_the_lowest_form_eV": {"r²SCAN": 1.2}}, {"hop": 3, "between_forms": ["A", "C"], "atoms_that_move_A": [["C", 2.64]], "C_at_the_top": {"height_A": 0.37, "neighbours_A": {"Al": [1.93, 2.0, 2.0, 2.53, 2.54], "Ni": [2.26, 2.36, 2.37]}, "next_atom_beyond_those_A": 3.29, "Voronoi_volume_A3": 9.5, "Bader_charge_e": -2.42}, "top_over_its_two_ends_eV": {"r²SCAN": [1.21, 0.62]}, "top_over_the_lowest_form_eV": {"r²SCAN": 1.21}}, {"hop": 4, "between_forms": ["B", "C"], "atoms_that_move_A": [["C", 1.91]], "C_at_the_top": {"height_A": 1.11, "neighbours_A": {"Al": [1.96, 1.96, 1.98], "Ni": [2.06, 2.14]}, "next_atom_beyond_those_A": 2.67, "Voronoi_volume_A3": 9.3, "Bader_charge_e": -2.33}, "top_over_its_two_ends_eV": {"r²SCAN": [0.91, 0.67]}, "top_over_the_lowest_form_eV": {"r²SCAN": 1.26}}], "lowest_route_along_[001]": {"hops_in_a_repeat": 2, "repeat_A": {"[001]": 2.86, "[1-20]": 0.0}, "highest_hop": 2, "migration_barrier_eV": {"r²SCAN": 1.2, "PBEsol": 1.18, "RPBE": 0.95}}, "lowest_route_along_[1-20]": {"hops_in_a_repeat": 3, "repeat_A": {"[001]": 0.0, "[1-20]": 6.4}, "highest_hop": 4, "migration_barrier_eV": {"r²SCAN": 1.26, "PBEsol": 1.25, "RPBE": 0.95}}}], "result": {"in the perfect crystal": {"migration_barrier_eV": {"r²SCAN": 0.43, "PBEsol": 0.42, "RPBE": 0.41}}, "along [001]": {"migration_barrier_eV": {"r²SCAN": 1.2, "PBEsol": 1.18, "RPBE": 0.95}}, "along [1-20]": {"migration_barrier_eV": {"r²SCAN": 1.26, "PBEsol": 1.25, "RPBE": 0.95}}, "segregation_energy_eV_negative_if_bound": {"r²SCAN": -1.97, "PBEsol": -1.86, "RPBE": -1.57}, "easiest_top_over_the_lowest_state_in_the_perfect_crystal_eV": {"r²SCAN": -0.77, "PBEsol": -0.68, "RPBE": -0.62}, "easiest_direction_less_the_perfect_crystal_eV": {"r²SCAN": 0.77, "PBEsol": 0.76, "RPBE": 0.54}, "agreement": "The methods agree on the sign. In r²SCAN, PBEsol and RPBE the migration barrier is higher along the boundary. They span 0.23 eV, or 30% of the largest.", "with_the_segregation_energy_counted": {"about": "That difference plus the segregation energy is the change in the activation energy of the flux that this defect carries, while it's dilute and in equilibrium with the perfect crystal. A strongly bound one soon fills its sites, and then gains less. Another defect may carry more.", "easiest_direction_less_the_perfect_crystal_eV": {"r²SCAN": -1.2, "PBEsol": -1.1, "RPBE": -1.03}, "agreement": "The methods agree on the sign. In r²SCAN, PBEsol and RPBE that flux has a lower activation energy along the boundary. They span 0.17 eV, or 14% of the largest."}, "log10_rates": {"about": "The common logarithm of (kT/h) exp(−E/kT), per second, with that migration barrier as E. The prefactor is assumed, and entropies and correlation are left out, so it may be off by a few powers of ten. It's for a defect that is already there.", "at_100_C": {"easiest direction": {"r²SCAN": -3.3, "PBEsol": -3.0, "RPBE": 0.1, "spread": 3.4}, "perfect crystal": {"r²SCAN": 7.1, "PBEsol": 7.2, "RPBE": 7.4, "spread": 0.3}}, "at_400_C": {"easiest direction": {"r²SCAN": 4.2, "PBEsol": 4.3, "RPBE": 6.0, "spread": 1.8}, "perfect crystal": {"r²SCAN": 9.9, "PBEsol": 10.0, "RPBE": 10.1, "spread": 0.2}}}}, "structures": {"of": "C as an interstitial, at the boundary, relaxed in r²SCAN", "cell_A": [[5.7275, 6.4036, 0.0], [-5.7275, 6.4036, 0.0], [0.0, 0.0, 28.8485]], "boundary_at_z_A": 14.42, "symbols": "Al Ni Al Ni Al Ni Al Ni Al Ni Al Ni Al Ni Al Ni Al Ni Al Ni Al Ni Al Ni Ni Al Ni Al Ni Al Ni Al Ni Al Ni Al Ni Al Ni Al Ni Al Ni Al Ni Al Ni Al Ni Al Ni Al Ni Al Ni Al Ni Al Ni Al Ni Al Ni Al Ni Al Ni Al Ni Al Ni Al Ni Al Ni Al Ni Al Ni Al Ni Al Ni Al Ni Al Ni Al Ni Al Ni Al Ni Al Ni Al Ni Al Ni Al Ni Al Ni Al Ni Al Ni Al Ni Al Ni Al Ni Al Ni Al Ni Al Ni Al Ni Al Ni Al Ni Al Ni Al Ni Al Ni Al Ni Al Ni Al Ni Al Ni Al Ni Al Ni Al Ni Al Ni Al Ni Al Ni Al Ni Al Ni Al Ni Al Ni Al Ni Al Ni Al Ni Al Ni Al Ni Al Ni Al Ni Al Ni Al C", "lowest_form_A": [[-2.15, 10.8, 0.75], [-0.72, 12.58, 1.6], [-2.15, 8.12, 1.89], [-2.15, 10.45, 27.23], [-0.72, 8.63, 28.1], [-2.15, 6.72, 28.5], [0.72, 4.4, 0.75], [2.15, 6.18, 1.6], [0.72, 1.72, 1.89], [0.72, 4.04, 27.23], [2.15, 2.23, 28.1], [0.72, 0.32, 28.5], [0.72, 10.8, 0.75], [2.15, 12.58, 1.6], [0.72, 8.12, 1.89], [0.72, 10.45, 27.23], [2.15, 8.63, 28.1], [0.72, 6.72, 28.5], [3.58, 10.8, 0.75], [5.01, 12.58, 1.6], [3.58, 8.12, 1.89], [3.58, 10.45, 27.23], [5.01, 8.63, 28.1], [3.58, 6.72, 28.5], [-0.72, 10.01, 2.63], [-2.15, 11.93, 3.38], [-0.72, 7.5, 3.92], [-2.15, 9.38, 4.57], [-0.72, 11.27, 5.25], [-2.15, 6.8, 5.86], [-0.72, 8.7, 6.47], [-2.15, 10.63, 7.16], [-0.72, 12.56, 7.79], [-2.15, 8.07, 8.4], [-0.73, 10.0, 9.08], [-2.15, 11.92, 9.73], [-0.72, 7.41, 10.32], [-2.15, 9.34, 10.96], [-0.74, 11.24, 11.68], [-2.15, 6.69, 12.14], [-0.82, 8.65, 12.91], [-2.15, 10.65, 13.68], [-0.68, 12.51, 14.07], [-0.66, 8.53, 15.28], [-2.15, 6.74, 15.97], [-0.72, 11.13, 16.33], [-2.15, 9.25, 17.13], [-0.71, 7.31, 17.82], [-2.15, 11.73, 18.36], [-0.71, 9.86, 19.02], [-2.15, 7.96, 19.69], [-0.71, 12.41, 20.3], [-2.15, 10.5, 20.92], [-0.72, 8.56, 21.6], [-2.15, 6.62, 22.23], [-0.71, 11.1, 22.86], [-2.15, 9.16, 23.52], [-0.72, 7.26, 24.16], [-2.15, 11.74, 24.8], [-0.72, 9.81, 25.4], [-2.15, 7.92, 26.11], [-0.72, 12.38, 26.73], [2.15, 3.61, 2.63], [0.72, 5.53, 3.38], [2.15, 1.1, 3.92], [0.72, 2.97, 4.57], [2.15, 4.86, 5.25], [0.71, 0.4, 5.86], [2.15, 2.3, 6.47], [0.72, 4.22, 7.16], [2.15, 6.16, 7.79], [0.72, 1.67, 8.41], [2.15, 3.6, 9.08], [0.72, 5.5, 9.72], [2.15, 1.01, 10.32], [0.76, 2.93, 10.99], [2.17, 4.83, 11.67], [0.71, 0.36, 12.24], [2.24, 2.24, 12.91], [0.72, 4.15, 13.64], [2.1, 6.11, 14.07], [2.08, 2.12, 15.28], [0.7, 0.27, 16.04], [2.15, 4.72, 16.33], [0.67, 2.84, 17.1], [2.14, 0.9, 17.82], [0.71, 5.32, 18.35], [2.13, 3.45, 19.02], [0.7, 1.55, 19.69], [2.14, 6.0, 20.3], [0.7, 4.1, 20.92], [2.14, 2.16, 21.6], [0.72, 0.22, 22.23], [2.14, 4.7, 22.86], [0.72, 2.76, 23.52], [2.15, 0.85, 24.16], [0.71, 5.34, 24.8], [2.15, 3.41, 25.4], [0.72, 1.51, 26.11], [2.15, 5.97, 26.73], [2.15, 10.01, 2.64], [0.72, 11.93, 3.38], [2.15, 7.5, 3.92], [0.72, 9.38, 4.57], [2.15, 11.27, 5.26], [0.72, 6.8, 5.86], [2.14, 8.7, 6.48], [0.71, 10.63, 7.16], [2.14, 12.55, 7.78], [0.71, 8.07, 8.41], [2.13, 9.99, 9.08], [0.7, 11.9, 9.72], [2.14, 7.44, 10.34], [0.67, 9.33, 10.99], [2.12, 11.21, 11.65], [0.72, 6.77, 12.24], [2.12, 8.7, 12.8], [0.7, 10.55, 13.64], [2.16, 12.51, 14.05], [2.15, 8.43, 15.17], [0.72, 6.67, 16.04], [2.14, 11.14, 16.29], [0.75, 9.24, 17.1], [2.15, 7.3, 17.82], [0.71, 11.72, 18.35], [2.16, 9.86, 19.01], [0.72, 7.95, 19.69], [2.15, 12.41, 20.29], [0.73, 10.51, 20.92], [2.15, 8.56, 21.6], [0.71, 6.62, 22.23], [2.15, 11.1, 22.87], [0.72, 9.16, 23.52], [2.14, 7.25, 24.16], [0.72, 11.74, 24.8], [2.15, 9.81, 25.4], [0.71, 7.92, 26.11], [2.15, 12.38, 26.73], [5.01, 10.01, 2.64], [3.58, 11.93, 3.39], [5.01, 7.5, 3.92], [3.58, 9.38, 4.57], [5.01, 11.27, 5.26], [3.58, 6.8, 5.86], [5.01, 8.7, 6.48], [3.58, 10.62, 7.16], [5.01, 12.55, 7.78], [3.58, 8.08, 8.41], [5.02, 9.99, 9.08], [3.58, 11.89, 9.69], [5.01, 7.44, 10.34], [3.58, 9.35, 10.97], [5.03, 11.22, 11.65], [3.58, 6.8, 12.29], [5.04, 8.7, 12.8], [3.58, 10.52, 13.62], [4.99, 12.51, 14.05], [5.0, 8.43, 15.17], [3.58, 6.66, 16.02], [5.01, 11.14, 16.29], [3.57, 9.24, 17.05], [5.0, 7.3, 17.82], [3.58, 11.75, 18.29], [4.99, 9.86, 19.01], [3.58, 7.94, 19.7], [5.0, 12.41, 20.29], [3.58, 10.5, 20.93], [5.01, 8.56, 21.6], [3.58, 6.62, 22.24], [5.01, 11.1, 22.87], [3.58, 9.16, 23.53], [5.01, 7.25, 24.16], [3.58, 11.74, 24.8], [5.01, 9.81, 25.4], [3.58, 7.92, 26.1], [5.01, 12.38, 26.73], [-2.15, 7.56, 14.07]], "top_of_the_easiest_route_A": [[-2.15, 10.8, 0.75], [-0.72, 12.58, 1.6], [-2.15, 8.12, 1.89], [-2.15, 10.45, 27.23], [-0.72, 8.63, 28.1], [-2.15, 6.72, 28.5], [0.72, 4.4, 0.75], [2.15, 6.18, 1.6], [0.72, 1.72, 1.89], [0.72, 4.04, 27.23], [2.15, 2.23, 28.1], [0.72, 0.32, 28.5], [0.72, 10.8, 0.75], [2.15, 12.58, 1.6], [0.72, 8.12, 1.89], [0.72, 10.45, 27.23], [2.15, 8.63, 28.1], [0.72, 6.72, 28.5], [3.58, 10.8, 0.75], [5.01, 12.58, 1.6], [3.58, 8.12, 1.89], [3.58, 10.45, 27.23], [5.01, 8.63, 28.1], [3.58, 6.72, 28.5], [-0.71, 10.02, 2.63], [-2.14, 11.95, 3.38], [-0.72, 7.53, 3.92], [-2.15, 9.41, 4.57], [-0.71, 11.31, 5.25], [-2.15, 6.85, 5.86], [-0.72, 8.76, 6.46], [-2.14, 10.7, 7.15], [-0.7, 12.63, 7.79], [-2.16, 8.16, 8.4], [-0.72, 10.1, 9.07], [-2.13, 12.02, 9.71], [-0.78, 7.55, 10.3], [-2.17, 9.48, 10.96], [-0.72, 11.33, 11.68], [-2.14, 6.86, 12.3], [-0.77, 8.84, 12.83], [-2.24, 10.73, 13.72], [-0.69, 12.53, 14.06], [-0.73, 8.38, 15.18], [-2.11, 6.54, 16.05], [-0.73, 11.01, 16.36], [-2.11, 9.03, 17.14], [-0.69, 7.16, 17.85], [-2.16, 11.6, 18.41], [-0.72, 9.73, 19.05], [-2.15, 7.83, 19.71], [-0.72, 12.3, 20.33], [-2.15, 10.39, 20.96], [-0.72, 8.47, 21.62], [-2.16, 6.54, 22.26], [-0.72, 11.03, 22.88], [-2.15, 9.1, 23.53], [-0.72, 7.2, 24.18], [-2.15, 11.7, 24.81], [-0.72, 9.78, 25.41], [-2.15, 7.9, 26.11], [-0.72, 12.36, 26.74], [2.15, 3.62, 2.63], [0.72, 5.55, 3.38], [2.15, 1.13, 3.92], [0.72, 3.01, 4.57], [2.15, 4.91, 5.25], [0.72, 0.45, 5.86], [2.15, 2.37, 6.46], [0.71, 4.3, 7.15], [2.15, 6.24, 7.79], [0.73, 1.76, 8.41], [2.15, 3.71, 9.05], [0.71, 5.61, 9.7], [2.16, 1.11, 10.36], [0.75, 3.05, 10.96], [2.15, 4.99, 11.64], [0.76, 0.46, 12.3], [2.19, 2.4, 12.83], [0.72, 4.17, 13.57], [2.07, 6.53, 13.84], [2.14, 1.92, 15.2], [0.7, 0.14, 16.04], [2.14, 4.4, 16.66], [0.64, 2.61, 17.16], [2.14, 0.75, 17.83], [0.69, 5.2, 18.42], [2.13, 3.3, 19.09], [0.68, 1.41, 19.7], [2.14, 5.89, 20.34], [0.7, 3.99, 20.98], [2.14, 2.06, 21.62], [0.71, 0.14, 22.25], [2.14, 4.63, 22.89], [0.71, 2.7, 23.53], [2.14, 0.8, 24.18], [0.71, 5.3, 24.81], [2.15, 3.37, 25.41], [0.71, 1.49, 26.11], [2.15, 5.96, 26.74], [2.15, 10.02, 2.63], [0.72, 11.95, 3.38], [2.15, 7.53, 3.92], [0.72, 9.41, 4.57], [2.15, 11.3, 5.26], [0.72, 6.85, 5.86], [2.15, 8.76, 6.48], [0.72, 10.69, 7.16], [2.15, 12.63, 7.79], [0.71, 8.16, 8.41], [2.15, 10.07, 9.09], [0.73, 11.99, 9.73], [2.15, 7.53, 10.32], [0.7, 9.45, 10.96], [2.16, 11.29, 11.68], [0.61, 6.94, 12.14], [2.15, 8.82, 12.78], [0.71, 10.61, 13.67], [2.18, 12.48, 14.08], [2.15, 8.52, 15.19], [0.81, 6.62, 16.02], [2.15, 11.05, 16.36], [0.72, 9.1, 17.1], [2.16, 7.19, 17.87], [0.7, 11.6, 18.37], [2.14, 9.74, 19.04], [0.72, 7.83, 19.73], [2.14, 12.3, 20.32], [0.71, 10.39, 20.95], [2.14, 8.47, 21.63], [0.71, 6.54, 22.27], [2.14, 11.03, 22.88], [0.71, 9.1, 23.54], [2.14, 7.2, 24.18], [0.71, 11.7, 24.81], [2.14, 9.78, 25.41], [0.71, 7.9, 26.11], [2.15, 12.36, 26.74], [5.01, 10.02, 2.63], [3.58, 11.95, 3.38], [5.01, 7.53, 3.92], [3.58, 9.41, 4.57], [5.01, 11.31, 5.25], [3.59, 6.85, 5.86], [5.02, 8.76, 6.47], [3.58, 10.69, 7.16], [5.0, 12.64, 7.78], [3.6, 8.16, 8.41], [5.03, 10.1, 9.08], [3.58, 11.99, 9.72], [5.07, 7.53, 10.33], [3.61, 9.44, 10.96], [5.03, 11.33, 11.66], [3.66, 6.9, 12.2], [5.05, 8.77, 12.82], [3.62, 10.6, 13.67], [5.06, 12.53, 14.05], [4.97, 8.34, 15.2], [3.4, 6.43, 15.94], [5.03, 11.01, 16.37], [3.56, 9.12, 17.09], [4.94, 7.13, 17.79], [3.58, 11.62, 18.39], [4.99, 9.73, 19.06], [3.58, 7.83, 19.72], [5.0, 12.3, 20.34], [3.57, 10.4, 20.95], [5.0, 8.47, 21.62], [3.58, 6.54, 22.27], [5.0, 11.03, 22.89], [3.57, 9.1, 23.54], [5.01, 7.2, 24.18], [3.57, 11.7, 24.81], [5.01, 9.78, 25.41], [3.58, 7.9, 26.11], [5.01, 12.36, 26.74], [1.64, 5.24, 15.01]]}, "run_times": ["search for forms and paths on the learned potential PET-MAD (177 atoms): 982 s on 16 vCPUs (Intel Xeon).", "r²SCAN relaxations of forms, paths and saddles in the DFT code, 15 runs (129 to 177 atoms): 120 to 2,269 s each on 8 vCPUs (AMD EPYC, Intel Xeon).", "search for forms and paths on the learned potential PET-MAD, 9 runs (129 to 177 atoms): 3 to 452 s each on 8 vCPUs (AMD EPYC, Intel Xeon).", "r²SCAN single point, with a search for lower electronic states, in the DFT code, 8 runs (177 atoms): 49 to 66 s each on one H100.", "PBEsol stresses of the perfect crystal, for its lattice, in the DFT code (2 atoms): 5 s on 16 vCPUs (AMD EPYC).", "PBEsol single point, with a search for lower electronic states, in the DFT code, 6 runs (129 to 177 atoms): 22 to 33 s each on one H100.", "RPBE stresses of the perfect crystal, for its lattice, in the DFT code (2 atoms): 7 s on 16 vCPUs (AMD EPYC).", "RPBE single point, with a search for lower electronic states, in the DFT code, 6 runs (129 to 177 atoms): 19 to 31 s each on one H100.", "r²SCAN single point, with a search for lower electronic states, in the DFT code, 2 runs (128 to 176 atoms): 32 to 52 s each on one H200.", "PBEsol single point, with a search for lower electronic states, in the DFT code (176 atoms): 449 s on 16 vCPUs (AMD EPYC).", "RPBE single point, with a search for lower electronic states, in the DFT code (176 atoms): 592 s on 16 vCPUs (AMD EPYC).", "r²SCAN single point, with a search for lower electronic states, in the DFT code, 3 runs (129 atoms): 218 to 463 s each on 16 vCPUs (AMD EPYC 9R45, Intel Xeon).", "PBEsol single point, with a search for lower electronic states, in the DFT code (128 atoms): 17 s on one H200.", "RPBE single point, with a search for lower electronic states, in the DFT code (128 atoms): 20 s on one H200."]}